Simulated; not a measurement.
{"material": "R-3m RbTbSe₂(0001) on P6₃/mmc BN(0001)", "family": "junctions of semiconductors and insulators", "design": {"substrate": "BN", "film": "RbTbSe2", "fit": 1}, "method": "One abrupt interface between two stoichiometric slabs in vacuum, at 0 K, with the film strained to the substrate. Indices are on the axes of each space group's standard setting. Each crystal was relaxed beforehand in r²SCAN+rVV10 in VASP. The learned potential PET-MAD ranked its faces and endings, and with D3 chose the arrangement, and but for magnetic metals and some other magnets set the film's thinning and inner displacements and each slab's far face, which DFT holds as they are. r²SCAN+rVV10 in our DFT code (PAW, 480 eV, dipole correction) relaxed up to 6 Å on each side of the interface, and the same atoms of each slab alone, for up to three pairs of endings. The values are those of the pair with the highest work of separation less the cost of its two cuts, which is the potential's less what the bare slabs gain in DFT. Band edges are those of the unstrained bulk crystals in HSE06, plus any spin–orbit shift from r²SCAN in VASP, lined up by the atoms' potentials in each slab's middle, and followed to the interface along any field there.", "check_against_measurements": {"summary": "The valence offsets were compared with published measurements on 103 pairs, whatever face was measured, and the conduction offsets on 40, many of them derived from measured gaps. They were 0.91 and 0.93 eV off (root mean square). Half of the valence offsets were within 0.38 eV, but 19 missed by over 1 eV, and the worst by 3.9 eV. Sorted afterwards, those with a face that is said to be made neutral by a partly filled plane, or with a warning of a field, did no better than predicting no change, and those with a gap of over 6 eV were about 1.2 eV off. The work and the dipole are unchecked. About a fifth of the library was added after this comparison: most of its magnets, ordered alloys and semimetals, every crystal of over 24 atoms, and those with Pr, Nd or a noble gas.", "properties": {"valence offset": {"bar": "missed, with a mean error in a change of 0.92 eV, against a bar of 0.35 and 1.76 for predicting no change", "least_change_taken_as_resolved": "0.95 eV"}, "conduction offset": {"bar": "missed, with a mean error in a change of 0.70 eV, against a bar of 0.35 and 1.42 for predicting no change", "least_change_taken_as_resolved": "0.95 eV"}}}, "known_limit": "Where our DFT code holds a lanthanide's 4f shell in the core, it uses pslibrary's PAW files with an added f projector. That projector was set by agreement with VASP, so a repeat in VASP isn't wholly independent.", "warnings": ["The 4f electrons of Tb are held in the core, as for a trivalent atom, by pslibrary's PAW files with an added f projector that was set by agreement with VASP.", "Nothing tests how far the two crystals would react in time, or whether this interface could be grown. Other faces, endings or oxygen contents can give very different values."], "caution": "Some of these results are doubtful; see the notes after them.", "substrate": {"formula": "BN", "space_group": "P6_3/mmc", "lattice_lengths_A": [2.502, 2.502, 6.471], "face": "(0001)", "cells_in_the_ending": 1, "outer_planes_before_relaxing": "BN, BN at 3.2 Å", "on_the_relaxed_bare_face": "each element's outermost atom lies at a depth of 0.0 Å for B and 0.0 Å for N", "hse06_gap_eV": 5.52, "r2scan_rvv10_gap_without_spin_orbit_coupling_eV": 4.72, "spin_orbit_coupling_included": false, "bare_ionisation_energy_eV": 6.58, "bare_electron_affinity_eV": 1.07}, "film": {"formula": "RbTbSe2", "space_group": "R-3m", "lattice_lengths_A": [4.215, 4.215, 23.7], "face": "(0001)", "cells_in_the_ending": 2, "outer_planes_before_relaxing": "Rb, Se₂ at 2.4 Å", "on_the_relaxed_bare_face": "each element's outermost atom lies at a depth of 0.0 Å for Rb, 2.0 Å for Se and 3.5 Å for Tb", "note": "The lattice lengths are the unstrained crystal's, and the bare levels the strained film's.", "hse06_gap_eV": 2.54, "r2scan_rvv10_gap_without_spin_orbit_coupling_eV": 2.22, "spin_orbit_coupling_included": true, "bare_ionisation_energy_eV": 2.17, "bare_electron_affinity_eV": -0.37}, "fit": "2 cells of RbTbSe₂(0001) on 6 of BN(0001), with [11-20] along [1-100], in 32.5 Å² and 96 atoms; the film is strained by +2.8% and +2.8% in the plane and −2.0% along its normal", "values": {"valence_offset_eV": 4.38, "conduction_offset_eV": 1.4, "work_of_separation_J_per_m2": 0.18, "shortest_distance_across_A": 3.34, "interface_dipole_eV": -0.03, "alignment": "staggered (type II), with the lower conduction edge in BN and the higher valence edge in RbTbSe₂"}, "standard_errors": {}, "definitions": {"valence_offset_eV": "The film's valence edge less the substrate's.", "conduction_offset_eV": "The film's conduction edge less the substrate's.", "work_of_separation_J_per_m2": "The energy to part the interface into two relaxed slabs, with the film still strained.", "shortest_distance_across_A": "The shortest distance between an atom of the substrate and one of the film.", "interface_dipole_eV": "How far joining raises the film's levels against the substrate's, from where a common vacuum level puts them."}, "search": ["the learned potential PET-MAD, with D3's dispersion, relaxed 32 placings, and has a work of separation of 0.27 J/m² for this one", "BN ends, before relaxing and in one cell of its face, in BN, BN at 3.2 Å", "RbTbSe₂(0001) is made neutral by a partly filled outer plane, and ends, before relaxing and in 2 cells of its face, in Rb, Se₂ at 2.4 Å", "the potential has no spin, and was given Y in place of Tb"], "other_endings": [], "bonding": "shortest distance across 3.34 Å (Rb–N, the film's atom first); contacts within 1.17 times their covalent radii and 0.7 Å of both atoms' shortest: Rb–N 3.1 per nm² at 3.34 Å, Rb–B 6.1 per nm² at 3.49–3.50 Å", "structure": {"cell_A": [[0.0, 4.334, 0.0], [-7.507, 0.0, 0.0], [0.0, 0.0, 56.0]], "symbols": "B N B N B N B N B N B N B N B N B N B N B N B N B N B N B N B N B N B N B N B N B N B N B N B N B N B N B N B N B N B N B N B N B N B N B N B N Rb Se Se Tb Tb Se Se Rb Rb Se Se Tb Tb Se Se Rb Rb Se Se Tb Tb Se Se Rb", "substrate_atoms": 72, "positions_from_the_learned_potential_A": [[-4.99, 1.44, 6.78], [-3.74, 0.72, 6.78], [-3.76, 0.71, 10.1], [-5.01, 1.44, 10.1], [-5.0, 1.44, 13.47], [-3.75, 0.72, 13.47], [-3.75, 0.72, 16.7], [-5.0, 1.44, 16.7], [-5.0, 1.44, 20.06], [-3.75, 0.72, 20.06], [-3.76, 0.7, 23.4], [-5.01, 1.43, 23.39], [-6.24, 3.61, 6.78], [-4.99, 2.89, 6.78], [-5.01, 2.88, 10.1], [-6.27, 3.6, 10.1], [-6.26, 3.61, 13.47], [-5.0, 2.89, 13.47], [-5.0, 2.89, 16.7], [-6.26, 3.61, 16.7], [-6.25, 3.61, 20.06], [-5.0, 2.88, 20.06], [-5.01, 2.87, 23.39], [-6.26, 3.6, 23.38], [-2.49, 1.44, 6.78], [-1.23, 0.72, 6.78], [-1.26, 0.71, 10.1], [-2.51, 1.44, 10.1], [-2.5, 1.44, 13.47], [-1.25, 0.72, 13.47], [-1.25, 0.72, 16.7], [-2.5, 1.44, 16.7], [-2.5, 1.44, 20.06], [-1.25, 0.72, 20.06], [-1.26, 0.71, 23.36], [-2.51, 1.43, 23.39], [-3.74, 3.61, 6.78], [-2.49, 2.89, 6.78], [-2.51, 2.88, 10.1], [-3.76, 3.6, 10.1], [-3.75, 3.61, 13.47], [-2.5, 2.89, 13.47], [-2.5, 2.89, 16.7], [-3.75, 3.61, 16.7], [-3.75, 3.61, 20.06], [-2.5, 2.88, 20.06], [-2.51, 2.87, 23.39], [-3.76, 3.59, 23.4], [-7.49, 1.44, 6.78], [-6.24, 0.72, 6.78], [-6.27, 0.71, 10.1], [-0.01, 1.44, 10.1], [0.0, 1.44, 13.47], [-6.26, 0.72, 13.47], [-6.26, 0.72, 16.7], [0.0, 1.44, 16.7], [-7.5, 1.44, 20.06], [-6.25, 0.72, 20.06], [-6.26, 0.71, 23.36], [-0.01, 1.43, 23.36], [-1.23, 3.61, 6.78], [-7.49, 2.89, 6.78], [-0.01, 2.88, 10.1], [-1.26, 3.6, 10.1], [-1.25, 3.61, 13.47], [0.0, 2.89, 13.47], [0.0, 2.89, 16.7], [-1.25, 3.61, 16.7], [-1.25, 3.61, 20.06], [-7.5, 2.88, 20.06], [-0.01, 2.87, 23.35], [-1.26, 3.59, 23.38], [-7.45, 0.66, 49.22], [-4.96, 0.66, 47.15], [-1.21, 2.83, 47.16], [-2.49, 0.66, 45.67], [-6.19, 2.83, 45.64], [-7.47, 0.66, 44.14], [-3.71, 2.83, 44.14], [-1.21, 2.83, 41.78], [-4.96, 0.66, 41.78], [-6.22, 2.83, 39.43], [-2.46, 0.66, 39.43], [-3.71, 2.83, 37.91], [-7.47, 0.66, 37.91], [-1.21, 2.83, 36.39], [-4.97, 0.66, 36.39], [-2.46, 0.66, 34.04], [-6.22, 2.83, 34.04], [-7.45, 0.66, 31.76], [-3.74, 2.83, 31.75], [-4.94, 0.66, 30.16], [-1.24, 2.83, 30.23], [-2.45, 0.67, 28.77], [-6.24, 2.83, 28.72], [-0.01, 0.67, 26.59]], "relaxed_positions_A": [[-4.99, 1.44, 6.78], [-3.74, 0.72, 6.78], [-3.76, 0.71, 10.1], [-5.01, 1.44, 10.1], [-5.0, 1.44, 13.47], [-3.75, 0.72, 13.47], [-3.75, 0.72, 16.7], [-5.0, 1.44, 16.7], [-5.0, 1.44, 20.04], [-3.75, 0.72, 20.04], [-3.76, 0.71, 23.38], [-5.01, 1.43, 23.37], [-6.24, 3.61, 6.78], [-4.99, 2.89, 6.78], [-5.01, 2.88, 10.1], [-6.27, 3.6, 10.1], [-6.26, 3.61, 13.47], [-5.0, 2.89, 13.47], [-5.0, 2.89, 16.7], [-6.26, 3.61, 16.7], [-6.25, 3.61, 20.04], [-5.0, 2.89, 20.04], [-5.01, 2.88, 23.38], [-6.26, 3.6, 23.37], [-2.49, 1.44, 6.78], [-1.23, 0.72, 6.78], [-1.26, 0.71, 10.1], [-2.51, 1.44, 10.1], [-2.5, 1.44, 13.47], [-1.25, 0.72, 13.47], [-1.25, 0.72, 16.7], [-2.5, 1.44, 16.7], [-2.5, 1.44, 20.04], [-1.25, 0.72, 20.04], [-1.26, 0.71, 23.36], [-2.51, 1.43, 23.37], [-3.74, 3.61, 6.78], [-2.49, 2.89, 6.78], [-2.51, 2.88, 10.1], [-3.76, 3.6, 10.1], [-3.75, 3.61, 13.47], [-2.5, 2.89, 13.47], [-2.5, 2.89, 16.7], [-3.75, 3.61, 16.7], [-3.75, 3.61, 20.04], [-2.5, 2.89, 20.04], [-2.51, 2.88, 23.38], [-3.76, 3.6, 23.38], [-7.49, 1.44, 6.78], [-6.24, 0.72, 6.78], [-6.27, 0.71, 10.1], [-0.01, 1.44, 10.1], [0.0, 1.44, 13.47], [-6.26, 0.72, 13.47], [-6.26, 0.72, 16.7], [0.0, 1.44, 16.7], [-7.51, 1.44, 20.04], [-6.25, 0.72, 20.04], [-6.26, 0.71, 23.36], [-0.01, 1.43, 23.37], [-1.23, 3.61, 6.78], [-7.49, 2.89, 6.78], [-0.01, 2.88, 10.1], [-1.26, 3.6, 10.1], [-1.25, 3.61, 13.47], [0.0, 2.89, 13.47], [0.0, 2.89, 16.7], [-1.25, 3.61, 16.7], [-1.25, 3.61, 20.04], [-7.51, 2.89, 20.04], [-0.01, 2.88, 23.36], [-1.26, 3.6, 23.38], [-7.46, 0.65, 49.19], [-4.97, 0.66, 47.12], [-1.22, 2.82, 47.13], [-2.5, 0.65, 45.64], [-6.2, 2.82, 45.6], [-7.48, 0.66, 44.11], [-3.72, 2.83, 44.11], [-1.22, 2.83, 41.75], [-4.97, 0.66, 41.75], [-6.22, 2.82, 39.4], [-2.47, 0.66, 39.4], [-3.72, 2.83, 37.88], [-7.47, 0.66, 37.88], [-1.22, 2.83, 36.36], [-4.97, 0.66, 36.36], [-2.47, 0.66, 34.01], [-6.22, 2.83, 34.01], [-7.46, 0.66, 31.65], [-3.74, 2.82, 31.65], [-4.94, 0.66, 30.12], [-1.25, 2.82, 30.15], [-2.48, 0.66, 28.63], [-6.22, 2.82, 28.61], [0.01, 0.65, 26.62]], "largest_force_eV_per_A": 0.02}, "notes_on_the_results": {"warnings": ["In the slab of RbTbSe₂, the elements' potentials have shifted from the bulk's by amounts that differ by 0.33 eV, and their mean places its edges.", "RbTbSe₂'s bare levels, and so the dipole, are those of its partly filled plane, and may be far from a real surface's. So may the line-up, where the crystals hardly bond."]}, "run_times": ["structure search with the learned potential PET-MAD and D3 (96 atoms): 314 s on 16 vCPUs (AMD EPYC).", "r²SCAN+rVV10 potentials and edges of a bulk crystal in our DFT code, 2 runs (4 atoms): 3 to 6 s each on 16 vCPUs (AMD EPYC).", "HSE06 band edges of a bulk crystal in our DFT code (4 atoms): 4 s on 16 vCPUs (AMD EPYC).", "HSE06 band edges of a bulk crystal in our DFT code (4 atoms): 34 s on 16 vCPUs (AMD EPYC).", "r²SCAN+rVV10 relaxation of a slab in our DFT code, 3 runs (24 to 96 atoms): 18 to 102 s each on 16 vCPUs (AMD EPYC).", "r²SCAN+rVV10 single point of a slab in our DFT code, 3 runs (24 to 96 atoms): 17 to 74 s each on 16 vCPUs (AMD EPYC)."]}